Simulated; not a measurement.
{"reaction": "Pt(acac)2 + CH4 → PtH(acac)2(CH3)", "what": "Oxidative addition in the gas: the metal inserts into the C–H bond of CH4.", "abbreviations": {"acac": "acetylacetonate, C5H7O2"}, "about": "One reaction of two uncharged molecules in the gas. The first is a precursor for atomic layer or chemical vapour deposition, a fragment of one or the product of its earlier exchanges, and the other a co-reactant, etchant, by-product or radical that it may meet. Such reactions run where doses overlap, and are only analogues of those on a surface. The reaction was listed by rule, so the same pair may react faster in another way, and its molecules may never have been made. Each is taken as a monomer, though some, such as BH3 and many of Al's, dimerise. Formulas show which atoms are joined, and no multiple bonds.", "method": {"program": "PySCF 2.15.1, in Gaussian basis sets with density fitting. Elements beyond Kr have scalar-relativistic core potentials, and lighter ones no relativity.", "search": "The learned potential OrbMol-v2 searched each molecule's shapes, conformers and spins. It sought the path from random guesses with the bonds half made, and by drawing the free molecules together, and followed each saddle down on both sides. Isomers of one complex are taken to interconvert freely.", "structures": "The lowest few forms of each molecule and the lowest path's saddles were relaxed in ωB97X-D3(BJ), in def2-TZVP with def2-SVP on C and H. So were that path's intermediates, and the reactants' complex and the deepest one where the potential binds them by over 34 kJ/mol, in one whole spin. That functional also gave the harmonic vibrations (by finite differences), the dipoles, the Mayer bond orders and the Hirshfeld charges, whose free atoms are spherical, spin-restricted Hartree–Fock ones.", "energies": "Single points on those structures in def2-TZVPD, with no counterpoise correction. ωB97M-V is the main method, and each molecule has the spin that is lowest in it. Open shells are unrestricted, and so is a singlet saddle, pair's complex or molecule with a partly filled d shell, where ωB97X-D3(BJ) finds that lower. Those states were tested for stability only in that functional, from which the others start. The d⁰ molecules of Cr, Ru and Os were tested too, unless a doubt says otherwise, but are taken as open shells only where all four functionals prefer that by 8 kJ/mol or more, since exact exchange favours it. Other singlet molecules are restricted and untested. r²SCAN has no exact exchange, and usually puts barriers too low. Spin–orbit coupling is left out, but for the levels of free O, OH and halogen atoms, which are from separate first-order PBE0 runs in our DFT code.", "thermal_terms": "Ideal gases at 1 bar, of rigid rotors with unscaled harmonic vibrations, each in one conformer. The entropy of modes under about 100 cm⁻¹ is damped by Grimme's formula. All the methods share these terms.", "rates": "Transition-state theory from the free reactants over each saddle, with Eckart's tunnelling. That is in series with their meeting, as hard spheres 5 Å across, and with the products' parting, by detailed balance with such a meeting (or for a single product, with its falling apart at kT/h). They're forward rates, in the limit of high pressure, with any complex in a steady state. An error of 10 kJ/mol changes one eightfold at 300 °C. The shared entropies' error can be tenfold too, and isn't in the spread."}, "known_errors": ["Against measurements on small molecules, ωB97M-V missed three of our five marks. Its reaction enthalpies are off by 7 kJ/mol on average (8%) in 27 cases with no transition metal, which passed, and by 20 (24%) in 14 with one, which missed. Its 16 rates of abstraction are off threefold on average, which passed. Its 12 other rates are off twentyfold, and their changes between like cases by 106%, which missed. The worst are its only two of transition metals: Ti(NMe2)4 with NH3 is ten million times too slow, for no known reason, and Fe(CO)4 with H2, which changes spin, 20,000 times too fast. Its 20 activation energies are off by 7 kJ/mol (42%), which missed. In that order CCSD(T), which lacks that Ti case, is off by 6%, 16%, elevenfold, eightfold and 21%. Four more cases have no calculated rate. Nearly all the rates are of silanes and germanes, and none is of Mo, W, Ru, Rh or Ir, nor of an exchange between centres, a silylation, an addition to an oxo or a transfer of O.", "In 47 random cases with a rate, most of them small, a separate search from other random starts gave one over ten times higher in 1 (2%), by 300,000 times, and over ten times lower in 2.", "DFT refines only the potential's lowest saddle for a stage, unless that fails. "], "molecules": {"Pt(acac)2": {"spin": "singlet", "charges_e": ["Pt +0.34"], "dipole_D": 0.0, "symmetry_number": 4}, "CH4": {"spin": "singlet", "reacting_bonds": ["C–H 1.10 Å, order 1.00"], "dipole_D": 0.0, "symmetry_number": 12}, "PtH(acac)2(CH3)": {"spin": "singlet", "reacting_bonds": ["Pt–C 2.02 Å, order 1.00", "Pt–H 1.53 Å, order 0.92"], "charges_e": ["Pt +0.56"], "dipole_D": 2.56, "symmetry_number": 1}}, "the_parted_bond_in_the_product": "C–H 2.46 Å, order 0.03", "reaction_enthalpy_at_298_K_kJ_mol": {"ωB97M-V": 66.6, "PW6B95-D3(BJ)": 77.0, "PBE0-D3(BJ)": 61.1, "r²SCAN-D4": 43.5, "range": "33.5 kJ/mol, 54% of their mean size", "signs": "agree"}, "of_which_zero_point_kJ_mol": 3.9, "reaction_entropy_at_298_K_J_mol_K": -120.4, "ωB97M-V_reaction_free_energy_at_1_bar_kJ_mol": {"100 °C": 112.0, "200 °C": 124.7, "300 °C": 137.3, "400 °C": 149.7}, "paths": [{"whole_spin": "singlet", "tries": 192, "path": "The lowest found. A lower one may exist.", "stages": [{"saddle_between": "the reactants' complex and an intermediate with both the old and the new bonds, by descents in DFT", "imaginary_mode_cm-1": "146i", "enthalpy_over_the_free_reactants_at_298_K_kJ_mol": {"ωB97M-V": 156.3, "PW6B95-D3(BJ)": 162.2, "PBE0-D3(BJ)": 160.4, "r²SCAN-D4": 162.1, "range": "5.9 kJ/mol, 4% of their mean size", "signs": "agree"}, "of_which_zero_point_kJ_mol": -0.9, "entropy_at_298_K_J_mol_K": -88.2, "parting": ["C–H 1.12 Å, order 0.88"], "forming": ["Pt–C 2.57 Å, order 0.21", "Pt–H 2.04 Å, order 0.12"], "charge_on_the_first_reactants_atoms_e": -0.06, "structure_Å": "Pt 0.00 0.00 0.00; C -2.07 -0.07 3.71; H -1.74 0.90 4.09; H -3.09 0.06 3.31; H -2.10 -0.80 4.54; C -1.16 -0.51 2.59; O -1.09 0.32 1.63; C -0.48 -1.73 2.68; H -0.65 -2.33 3.58; C 0.40 -2.27 1.73; C 1.05 -3.60 1.98; H 0.76 -4.03 2.95; H 2.15 -3.48 1.95; H 0.78 -4.30 1.17; O 0.73 -1.74 0.62; C -3.01 -0.35 -3.64; H -3.88 0.14 -3.18; H -3.22 -1.43 -3.74; H -2.84 0.06 -4.65; C -1.79 -0.16 -2.75; O -1.98 0.22 -1.58; C -0.52 -0.46 -3.36; H -0.57 -0.72 -4.42; C 0.75 -0.46 -2.82; C 1.93 -0.77 -3.72; H 2.64 0.06 -3.68; H 2.45 -1.66 -3.34; H 1.62 -0.94 -4.76; O 1.14 -0.23 -1.60; C -0.06 2.53 -0.42; H -0.57 3.23 0.26; H -0.81 1.74 -0.67; H 0.88 2.19 0.06; H 0.20 3.00 -1.38"}, {"saddle_between": "an intermediate with both the old and the new bonds and the product, by descents on the potential, whose saddle is like this one", "imaginary_mode_cm-1": "717i", "enthalpy_over_the_free_reactants_at_298_K_kJ_mol": {"ωB97M-V": 156.8, "PBE0-D3(BJ)": 154.2, "r²SCAN-D4": 147.5, "range": "9.3 kJ/mol, 6% of their mean size", "signs": "agree"}, "of_which_zero_point_kJ_mol": -4.7, "entropy_at_298_K_J_mol_K": -110.8, "parting": ["C–H 1.40 Å, order 0.44"], "forming": ["Pt–C 2.14 Å, order 0.62", "Pt–H 1.59 Å, order 0.60"], "charge_on_the_first_reactants_atoms_e": -0.06, "structure_Å": "Pt 0.00 0.00 0.00; C 1.44 -0.17 3.99; H 1.45 -0.92 4.80; H 2.48 0.14 3.78; H 0.89 0.72 4.32; C 0.81 -0.69 2.72; O 0.86 0.19 1.78; C 0.30 -1.98 2.72; H 0.41 -2.52 3.66; C -0.33 -2.74 1.66; C -0.69 -4.17 2.02; H 0.21 -4.73 2.32; H -1.38 -4.19 2.88; H -1.16 -4.67 1.16; O -0.59 -2.34 0.52; C -4.13 0.04 1.23; H -4.07 -0.78 1.95; H -5.07 -0.04 0.66; H -4.13 0.98 1.80; C -2.91 0.00 0.34; O -1.81 0.15 0.95; C -3.08 -0.20 -1.05; H -4.10 -0.31 -1.41; C -2.07 -0.26 -2.01; C -2.43 -0.45 -3.46; H -1.97 -1.39 -3.82; H -2.01 0.37 -4.06; H -3.52 -0.50 -3.61; O -0.80 -0.16 -1.82; C 1.93 -0.22 -0.90; H 1.15 0.90 -0.61; H 1.99 -0.03 -1.98; H 1.89 -1.31 -0.73; H 2.80 0.18 -0.37"}], "lowest_complexes_found": [{"what": "an intermediate with both the old and the new bonds", "enthalpy_over_the_free_reactants_at_298_K_kJ_mol": {"ωB97M-V": 147.1, "PW6B95-D3(BJ)": 154.3, "PBE0-D3(BJ)": 149.9, "r²SCAN-D4": 152.9, "range": "7.2 kJ/mol, 5% of their mean size", "signs": "agree"}, "entropy_at_298_K_J_mol_K": -100.8, "parting": ["C–H 1.16 Å, order 0.76"], "forming": ["Pt–C 2.34 Å, order 0.32", "Pt–H 1.80 Å, order 0.27"], "charge_on_the_first_reactants_atoms_e": -0.1}]}], "rates": {"°C": [100, 200, 300, 400], "log10_rate_constant_cm3_per_molecule_and_s": {"ωB97M-V": [-34.1, -29.4, -26.3, -24.1], "PBE0-D3(BJ)": [-34.0, -29.3, -26.2, -24.0], "r²SCAN-D4": [-33.8, -29.0, -25.9, -23.7], "range": [0.3, 0.4, 0.4, 0.4]}, "ωB97M-V_log10_chance_per_collision": [-24.9, -20.2, -17.2, -15.0], "ωB97M-V_limited_at_300_°C_by": "a saddle", "ωB97M-V_tunnelling_factor_at_the_highest_saddle": [1.4, 1.2, 1.2, 1.1]}, "doubts": ["A single product has to lose its energy in collisions, so at a reactor's low pressure the rate can be far lower, or the product may fall apart in another way.", "Some of these results are doubtful; see the notes after them."], "notes_on_the_results": {"doubts": ["The singlet saddle didn't converge in PW6B95-D3(BJ)."]}, "run_times": ["search over shapes, conformers and spins, with the learned potential OrbMol-v2, 2 runs (29 to 34 atoms): 145 to 265 s each on 16 vCPUs (AMD EPYC).", "ωB97X-D3(BJ) relaxations and vibrations, and single points in four functionals, in PySCF, 2 runs (29 to 34 atoms): 3,255 to 5,180 s each on 16 vCPUs (AMD EPYC).", "search over shapes, conformers and spins, with the learned potential OrbMol-v2 (5 atoms): 9 s on 4 vCPUs (Intel Xeon).", "ωB97X-D3(BJ) relaxations and vibrations, and single points in four functionals, in PySCF (5 atoms): 15 s on 4 vCPUs (AMD EPYC).", "search for a reaction's path, with the learned potential OrbMol-v2, 2 runs (34 atoms): 1,909 to 2,419 s each on 16 vCPUs (AMD EPYC).", "ωB97X-D3(BJ) saddle search and vibrations, and single points in four functionals, in PySCF, 2 runs (34 atoms): 11,219 to 21,417 s each on 16 vCPUs (AMD EPYC).", "ωB97X-D3(BJ) relaxation of a complex, its vibrations, and single points in four functionals, in PySCF (34 atoms): 11,228 s on 16 vCPUs (Intel Xeon)."]}